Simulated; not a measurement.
{"property": "local vibrational modes of a defect", "host": "α-quartz SiO₂", "formula": "SiO2", "defect": "Al on a site of Si paired with an interstitial H", "symbol": "Al_Si–H_i", "charge": "0", "space_group_of_the_host": "P3_221", "series": ["Local modes of an interstitial H paired with another defect, in α-quartz SiO₂", "Local modes of Al_Si–H_i in α-quartz SiO₂, by charge", "Local modes of Al_Si–H_i(0) across hosts"], "method": "Every value is calculated by DFT, and not measured, in the plane-wave PAW program VASP 6.6.1, and is in the meta-GGA r²SCAN unless it's under another method's name. The cell has 72 sites, on the lattice of r²SCAN in our DFT code, with one mean-value k-point, a cutoff of 500 eV and the PAW files Al, H_GW, O_GW_new and Si. Each run began with a rough one in PBEsol. The form and spin that it starts from were the lowest at this charge in HSE06, in a search of many sites, shapes and spins in our DFT code, on an earlier build, in which this charge is stable for some Fermi levels. That leaves out states whose carrier spreads into the host's bands. Such a search misses a lower form in about 4% of cases. r²SCAN relaxed that start, and moved the light atom (H#1) by ±0.02 Å along three axes. The other force constants began as the perfect supercell's in r²SCAN, with guessed springs for new bonds. Those that a local mode needs were then calculated, by further moves along it, until at least 95% of it lay along calculated moves. That analysis is by our own code. To compare methods, the screened hybrid HSE06 and the GGAs PBEsol and RPBE were each set to relax the defect in that cell, and to move it there along the highest of those modes, up to three (only the highest of a degenerate set), allowing for a small change in their shape. All keep that one lattice. Each method's own would change its values. A stretch's anharmonic levels solve Schrödinger's equation on r²SCAN's curve along that mode alone. That leaves out its coupling to bends, rotation and the neighbours' own motion, which matters most for H between two atoms or in a strong hydrogen bond. There is no dispersion term, spin–orbit coupling, temperature or zero-point expansion of the lattice.", "lab_check": "For modes of H, r²SCAN passed a check against 43 measured lines, mostly stretches, in Si, Ge, III–V and II–VI compounds and oxides. Taking the anharmonic fundamental where one is given, it was 3.3% off on average and 12% at worst, and its changes between defects in one host were 15% off, with the right sign in all 61 that were over 3%. Ten of those stretches have only a harmonic value, which was 5% too high on average. With the same anharmonic shifts, HSE06 was about 4% off (mostly too high), PBEsol 6% (mostly too low) and RPBE 3%. Over both H and heavier atoms, 45 isotope shifts were 4.6% off. Most of the measured lines were read in abstracts, reviews and tables, and no mode in a gap of the host's bands was among them.", "known_error": "In 95 defects in oxides, nitrides and other crystals with wide gaps, a cell of about twice this size changed local modes by 0.5% on average and 2.6% at most, but for one that relaxed otherwise. A 2×2×2 k-mesh changed those of about 120 defects by 0.2% on average and 3% at most. Harder PAW files at 950 eV changed 115 defects' modes by 0.5% on average and 7% at most. Moving every atom changed three defects' by at most 0.2%. A mode near a band's edge can count as local in one cell and not in another, and one can be missed if it's weakly localised, above all in a gap, or if it lies mostly on a displaced neighbour. Under 1,000 cm⁻¹ HSE06's values, which come from its forces, are now and then rough. ", "definitions": "A local mode here lies outside the perfect crystal's phonon bands (over 1% above their top, or in a gap and 2.5% clear of them), and has at least 30% of its kinetic energy on the light atoms and their neighbours. The defect's other atoms may have modes of their own, which are given apart, and only where they were calculated and lie over 2% above the bands. The point group is that of the atoms within about 3 Å of the defect, to 0.05 Å. Modes that it makes degenerate are given as one, at their mean, since the cell's shape and its k-points can split them, and can lower the point group too. Wavenumbers are harmonic unless they're called anharmonic, and are for each element's commonest isotope. Whether a mode shows in infrared absorption or Raman scattering isn't calculated. A light atom's force constants and own wavenumbers are with every other atom held, along its three principal axes, and aren't lines of a spectrum. Its quartiles are those of the wavenumbers among which its kinetic energy along that axis is shared once all atoms move. Inside the host's bands these are rough, since they rest mostly on the perfect crystal's force constants, and are no sharp lines. A small v is a vacancy.", "structure_in_r²SCAN": {"shape": "One Al lies on a 4-fold site of Si, with 4 O at 1.70 to 1.90 Å. One H lies between the sites, with 1 O at 0.98 Å. Those two atoms are 2.39 Å apart.", "point_group": "C1", "atoms_Å": {"H#1": "0.000 0.000 0.000", "O#2": "-0.037 0.968 0.145", "Al#3": "1.105 1.806 -1.117", "O#4": "-0.023 -2.163 -0.328"}, "largest_force_left_eV/Å": 0.008}, "electrons_in_r²SCAN": {"net_spin_μB": 0, "least_gap_within_one_spin_at_the_k_point_eV": 6.76, "energies_of_other_net_spins_above_it_unrelaxed_eV": {"2 μB": 6.9}}, "top_of_the_host's_phonon_bands_in_r²SCAN": "1226 cm⁻¹, from the force constants of a perfect cell of 144 sites. Those lack the long-range field of the longest longitudinal optical waves, which may lie higher, or in a gap. Without that field a gap among the optical bands can also close, and a mode in it then isn't listed.", "local_modes": [{"r²SCAN_wavenumber_cm⁻¹": 3519, "degeneracy": 1, "lies": "187% above the host's phonon bands", "motion": "It mainly stretches O#2–H#1.", "shares_of_its_kinetic_energy": {"H#1": 0.94, "O#2": 0.06}, "moves_for_a_longest_of_1": {"H#1": "0.05 -0.99 -0.14", "O#2": "0.00 0.06 0.01"}, "changes_of_bonds_with_those_moves": {"H#1–O#2": 1.06}, "direction_of_H#1's_move": "82° from the c axis", "isotopes_in_r²SCAN": [{"change": "D in place of H at H#1", "wavenumber_cm⁻¹": 2562, "shift_cm⁻¹": -957.1, "ratio_of_H's_to_D's": 1.374}, {"change": "¹⁸O in place of ¹⁶O at O#2", "wavenumber_cm⁻¹": 3507, "shift_cm⁻¹": -11.4}], "anharmonic_in_r²SCAN": {"fundamental_cm⁻¹": 3316, "change_from_the_harmonic_%": -5.7, "first_overtone_cm⁻¹": 6417, "fundamental_with_D_cm⁻¹": 2456, "ratio_of_H's_to_D's": 1.351, "change_in_O#2–H#1_in_Å_and_energy_in_eV": ["-0.256 2.861", "-0.128 0.488", "0.000 0.000", "0.128 0.261", "0.256 0.784", "0.384 1.329", "0.512 1.783"]}, "by_method_cm⁻¹": {"r²SCAN": 3519, "HSE06": 3583, "PBEsol": 3315, "RPBE": 3455, "r²SCAN with harder PAW files at 950 eV": 3535}, "methods'_range_as_%_of_their_mean": 7.7}], "light_atoms_in_r²SCAN": [{"atom": "H#1", "neighbours_Å": {"O#2": 0.98}, "nearest_N_O_or_F_that_it_faces": "O#4, at 2.19 Å from it and 3.17 Å from O#2, with an angle of 177° at the H", "principal_axes": [{"axis": "0.06 -0.99 -0.14", "force_constant_eV/Å²": 43.2, "own_wavenumber_cm⁻¹": 3416, "quartiles_cm⁻¹": [3520, 3520, 3520]}, {"axis": "0.87 0.12 -0.48", "force_constant_eV/Å²": 4.75, "own_wavenumber_cm⁻¹": 1133, "quartiles_cm⁻¹": [1130, 1200, 1210]}, {"axis": "0.49 -0.10 0.87", "force_constant_eV/Å²": 0.94, "own_wavenumber_cm⁻¹": 505, "quartiles_cm⁻¹": [430, 520, 560]}], "harmonic_zero_point_energy_saved_by_D_meV": 89}], "bonds_by_method_Å": {"H#1–O#2": {"r²SCAN": 0.98, "HSE06": 0.976, "PBEsol": 0.996, "RPBE": 0.985, "r²SCAN with harder PAW files at 950 eV": 0.979}, "H#1···O#4": {"r²SCAN": 2.188, "HSE06": 2.189, "PBEsol": 2.096, "RPBE": 2.174, "r²SCAN with harder PAW files at 950 eV": 2.189}}, "host_crystal": {"primitive_cell_Å": ["4.9192 0.0000 0.0000", "-2.4596 4.2602 0.0000", "0.0000 0.0000 5.4160"], "supercell_matrices": {"72 sites": [[-1, -2, -1], [1, 2, -1], [2, 0, -1]]}}, "run_times": ["r²SCAN relaxation, force constants and local modes, in VASP, in the small cell (73 atoms): 1,931 s on 16 vCPUs (AMD EPYC).", "HSE06 relaxation and displacements, in VASP, in the small cell (73 atoms): 2,011 s on 16 vCPUs (AMD EPYC).", "PBEsol relaxation and displacements, in VASP, in the small cell (73 atoms): 217 s on 16 vCPUs (AMD EPYC).", "RPBE relaxation and displacements, in VASP, in the small cell (73 atoms): 416 s on 16 vCPUs (AMD EPYC).", "r²SCAN relaxation and displacements, in VASP, in the small cell, with harder PAW files at 950 eV, begun again by direct minimisation as density mixing had failed (73 atoms): 12,247 s on 16 vCPUs (AMD EPYC).", "r²SCAN single point at another spin, in VASP, in the small cell (73 atoms): 138 s on 16 vCPUs (AMD EPYC)."]}